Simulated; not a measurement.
{"title": "Ordered monolayers of R–PO(OH)₂ (R = octyl) on bare anatase TiO₂(101)", "method": "Plane-wave PAW DFT in VASP 6.6.1, at 0 K with no vibrations. rev-vdW-DF2 relaxed the structures, and r²SCAN+rVV10, optB88-vdW and BEEF-vdW are single points on those. The three vdW-DFs use VASP's recommended PAW datasets at 500 eV, and r²SCAN+rVV10 harder ones at 600 eV. The single points have real-space projectors, a dipole correction and on a metal a finer mesh of k-points than the relaxations. Smearing is Gaussian, of 0.15 eV on a metal and otherwise 0.03, and energies are extrapolated to none. At each density, rigid molecules with extended chains were packed from random starts, the learned potential PET-MAD-S with D3 relaxed and varied the best of those, and DFT relaxed the lowest few. The free molecule is the lowest of up to four conformers, with its chain extended. A second search on the potential began from the lowest arrangements of the heads and their protons that it had found with ethyl tails.", "known_errors": "This kind of calculation missed our marks against measured monolayers, each of which was compared at its measured density, or else at the one with the lowest energy per molecule. For 33 layers the change of work function was off by 0.5 to 0.6 eV (69 to 87%, by the functional), mostly too negative, which is about as poor as guessing one value. Only 8 of those were measured from a clean face, and there rev-vdW-DF2 was off by 0.4 eV (56%). The tilts of 22 were off by 23° (109%), mostly too large. The thicknesses of 13 were off by 18%, and the densities of 18 by 19%, both mostly too small. The energies are unchecked. A second, harder search of 55 random layers found a packing over 0.1 eV lower for 3 of them, by up to 0.3 eV (16%). It moved their changes of work function, which depend strongly on the packing, by about 0.14 eV (12%) on average, and by up to 1.6 eV. Finer k-points moved 16 layers' energies by at most 0.02 eV (0.3% on average). The layer is a perfect crystal with at most three molecules in its cell, on a flat face. So small a cell can space the heads unevenly, which overstates a layer's crowding. A real layer has disordered chains, domains and pinholes, and may rebuild the face, as thiolates do on Cu, Ag and Au by binding adatoms. The search started from the stated form of the head, with acidic protons free to move, so another form may be lower. No barrier to forming the layer, or to its falling apart, was calculated. The energies leave out the entropy that a gas loses on binding, and any solvent, so they don't by themselves say which density forms. ", "face": {"name": "bare anatase TiO₂(101)", "made": "The slab was cut from the bulk crystal, with 4 corrugated layers, of which the lowest is held. Its back is bare and relaxed. It keeps the lattice constants of r²SCAN+rVV10, and was relaxed again in each layer's own cell."}, "molecule": {"formula": "C₈H₁₉O₃P", "smiles": "OP(=O)(O)CCCCCCCC", "R": "octyl"}, "equation": "R–PO(OH)₂ → RPO₃H* + H*", "notation": "* marks what is on the face, and a negative energy is downhill from the clean face and the gas. The H* is on one of the face's anions. A tilt is from the face's normal, and the thickness runs from the clean face's highest atom to each molecule's highest, both other than H, and is averaged over the cell's molecules. The change of work function is that of the vacuum level over the face, against that under the slab. It leaves out band bending.", "layers": [{"molecules_per_nm²": 5.17, "area_per_molecule_Å²": 19.3, "molecules_in_the_cell": 2, "k_points": "3×3", "energy_of_the_equation_per_molecule_eV": {"rev-vdW-DF2": -2.46, "r²SCAN+rVV10": -2.68, "optB88-vdW": -2.89, "BEEF-vdW": -1.73}, "energy_per_area_in_rev-vdW-DF2_eV_per_nm²": -12.7, "change_of_work_function_eV": {"rev-vdW-DF2": -1.45, "r²SCAN+rVV10": -1.43, "optB88-vdW": -1.45, "BEEF-vdW": -1.4}, "tilt_of_each_tail_degrees": [20, 22], "thickness_Å": 12.2, "gauche_bonds_within_the_cell's_tails": 0, "each_molecule's_bonds_to_the_face_Å": ["O–Ti 2.01", "O–Ti 2.12"], "packings_relaxed_with_the_potential": 479, "DFT's_other_packings_above_it_eV_per_molecule": [0.03, 0.03], "notes_on_the_results": {"doubts": ["Protons moved as it relaxed. In each cell the molecules have given 1 to the face, where by the equation they give 2. The values are of the relaxed structure."]}}, {"molecules_per_nm²": 3.45, "area_per_molecule_Å²": 29.0, "molecules_in_the_cell": 2, "k_points": "2×3", "energy_of_the_equation_per_molecule_eV": {"rev-vdW-DF2": -2.73, "r²SCAN+rVV10": -2.95, "optB88-vdW": -3.15, "BEEF-vdW": -2.16}, "energy_per_area_in_rev-vdW-DF2_eV_per_nm²": -9.4, "change_of_work_function_eV": {"rev-vdW-DF2": -1.39, "r²SCAN+rVV10": -1.36, "optB88-vdW": -1.39, "BEEF-vdW": -1.31}, "tilt_of_each_tail_degrees": [53, 50], "thickness_Å": 9.0, "gauche_bonds_within_the_cell's_tails": 0, "each_molecule's_bonds_to_the_face_Å": ["O–Ti 1.94", "O–Ti 2.01, O–Ti 2.06"], "packings_relaxed_with_the_potential": 480, "DFT's_other_packings_above_it_eV_per_molecule": [0.09, 0.09]}, {"molecules_per_nm²": 2.58, "area_per_molecule_Å²": 38.7, "molecules_in_the_cell": 1, "k_points": "3×3", "energy_of_the_equation_per_molecule_eV": {"rev-vdW-DF2": -2.78, "r²SCAN+rVV10": -3.07, "optB88-vdW": -3.2, "BEEF-vdW": -2.17}, "energy_per_area_in_rev-vdW-DF2_eV_per_nm²": -7.2, "change_of_work_function_eV": {"rev-vdW-DF2": -1.35, "r²SCAN+rVV10": -1.34, "optB88-vdW": -1.35, "BEEF-vdW": -1.29}, "tilt_of_each_tail_degrees": [65], "thickness_Å": 6.8, "gauche_bonds_within_the_cell's_tails": 0, "each_molecule's_bonds_to_the_face_Å": ["O–Ti 2.01, O–Ti 2.06"], "packings_relaxed_with_the_potential": 236, "DFT's_other_packings_above_it_eV_per_molecule": [0.0, 0.11]}], "between_the_densities": {"molecules_per_nm²_with_the_lowest_energy_per_molecule": {"rev-vdW-DF2": 2.58, "r²SCAN+rVV10": 2.58, "optB88-vdW": 2.58, "BEEF-vdW": 2.58}, "one_density_is_within_0.05_eV_of_the_lowest_in_every_method": true, "energy_of_each_added_molecule_eV": {"from 2.58 to 3.45 per nm²": {"rev-vdW-DF2": -2.6, "r²SCAN+rVV10": -2.6, "optB88-vdW": -3.0, "BEEF-vdW": -2.1}, "from 3.45 to 5.17 per nm²": {"rev-vdW-DF2": -1.9, "r²SCAN+rVV10": -2.1, "optB88-vdW": -2.4, "BEEF-vdW": -0.9}}, "note": "An added molecule's energy is a small difference between two layers, which magnifies their errors several times."}, "structure_of_one_layer": {"molecules_per_nm²": 5.17, "cell_Å": [[1.888, 5.124, 0.0], [-7.55, 0.0, 0.0], [0.0, 0.0, 48.0]], "atoms_Å": ["O -3.78 1.53 1.00 held", "Ti -3.78 3.12 1.88 held", "O -5.66 3.63 1.66 held", "O -3.78 5.08 2.40 held", "Ti -3.78 0.34 2.41 held", "O -3.78 2.17 3.38 held", "O -5.67 5.04 4.48", "Ti -0.00 1.65 5.33", "O -5.67 2.07 5.39", "O -0.00 3.57 5.99", "Ti -5.67 3.94 6.08", "O 0.00 0.63 6.89", "O -5.66 3.55 8.04", "Ti -0.00 0.23 8.83", "O -5.66 0.63 8.94", "O -0.00 2.11 9.53", "Ti -5.67 2.49 9.67", "O -5.69 4.32 10.42", "O -5.71 2.13 11.60", "Ti -5.64 3.96 12.39", "O 0.01 4.39 12.51", "O -0.00 0.70 13.24", "Ti -5.67 1.15 13.26", "O -5.62 2.89 13.95", "O -0.00 1.53 1.00 held", "Ti -0.00 3.12 1.88 held", "O -1.89 3.63 1.66 held", "O -0.00 5.08 2.40 held", "Ti -0.00 0.34 2.41 held", "O -0.00 2.17 3.38 held", "O -1.89 5.04 4.48", "Ti -3.78 1.66 5.32", "O -1.89 2.07 5.39", "O -3.78 3.57 5.98", "Ti -1.89 3.93 6.07", "O -3.78 0.64 6.89", "O -1.90 3.56 8.04", "Ti -3.78 0.25 8.81", "O -1.89 0.64 8.92", "O -3.78 2.11 9.56", "Ti -1.89 2.49 9.64", "O -1.85 4.32 10.41", "O -1.86 2.14 11.62", "Ti -1.90 4.04 12.32", "O -3.78 4.38 12.41", "O -3.77 0.74 13.04", "Ti -1.88 1.13 13.21", "O -1.89 2.94 13.95", "O -6.58 1.67 17.09", "P -5.37 0.87 16.54", "O -5.47 0.38 15.10", "O -4.11 1.84 16.64", "C -5.18 -0.47 17.70", "C -5.25 -0.07 19.18", "C -5.18 -1.31 20.08", "C -5.27 -1.01 21.58", "C -5.22 -2.28 22.43", "C -5.28 -2.01 23.94", "C -5.24 -3.30 24.77", "C -5.28 -3.04 26.28", "H -5.63 3.74 15.20", "H -4.24 -1.00 17.46", "H -5.98 -1.18 17.46", "H -6.19 0.48 19.38", "H -4.43 0.62 19.45", "H -4.25 -1.87 19.87", "H -6.00 -2.00 19.80", "H -6.20 -0.45 21.79", "H -4.44 -0.34 21.87", "H -6.05 -2.94 22.14", "H -4.29 -2.84 22.20", "H -4.44 -1.36 24.23", "H -6.20 -1.45 24.18", "H -4.33 -3.87 24.52", "H -6.09 -3.94 24.48", "H -5.26 -3.98 26.85", "H -6.19 -2.50 26.57", "H -4.42 -2.43 26.60", "O -0.22 5.79 15.26", "P 0.24 4.69 16.24", "O -0.60 3.40 16.12", "O 1.74 4.32 16.03", "C 0.19 5.30 17.95", "C 0.41 4.16 18.95", "C 0.36 4.60 20.42", "C 0.46 3.38 21.34", "C 0.40 3.69 22.83", "C 0.44 2.43 23.69", "C 0.38 2.69 25.20", "C 0.39 1.41 26.03", "H -1.43 3.16 14.84", "H -0.77 5.80 18.12", "H 0.98 6.07 18.03", "H 1.38 3.67 18.75", "H -0.35 3.38 18.79", "H -0.58 5.14 20.62", "H 1.19 5.31 20.63", "H 1.40 2.83 21.12", "H -0.35 2.68 21.08", "H 1.24 4.36 23.11", "H -0.53 4.26 23.05", "H -0.41 1.77 23.41", "H 1.35 1.85 23.45", "H -0.52 3.29 25.43", "H 1.24 3.33 25.48", "H 0.37 1.62 27.11", "H 1.30 0.81 25.82", "H -0.48 0.78 25.79", "H -3.36 1.56 16.04", "H 0.35 2.32 16.56"]}, "run_times": ["rev-vdW-DF2 relaxation of a molecule in VASP, with the learned potential PET-MAD-S choosing the steps, 4 runs (31 atoms): 406 to 775 s each on 32 vCPUs (AMD EPYC).", "single points of a molecule in VASP, in rev-vdW-DF2, optB88-vdW, BEEF-vdW (31 atoms): 419 s on 32 vCPUs (AMD EPYC).", "single points of a molecule in VASP, in r²SCAN+rVV10 (31 atoms): 472 s on 32 vCPUs (AMD EPYC).", "search over packings with the learned potential PET-MAD-S and D3, 20 runs (74 to 134 atoms): 866 to 2,458 s each on 32 vCPUs (AMD EPYC, Intel Xeon).", "rev-vdW-DF2 relaxation in VASP, with the learned potential PET-MAD-S choosing the steps, 12 runs (72 to 134 atoms): 535 to 2,272 s each on 32 vCPUs (AMD EPYC, Intel Xeon).", "rev-vdW-DF2 relaxation in VASP, with the learned potential PET-MAD-S choosing the steps, 3 runs (48 atoms): 1,097 to 5,595 s each on 16 vCPUs (AMD EPYC).", "single points in VASP, in rev-vdW-DF2, optB88-vdW, BEEF-vdW, 4 runs (72 to 134 atoms): 661 to 902 s each on 32 vCPUs (AMD EPYC, Intel Xeon).", "single points in VASP, in r²SCAN+rVV10, 5 runs (48 to 134 atoms): 847 to 1,879 s each on 32 vCPUs (AMD EPYC, Intel Xeon).", "single points in VASP, in rev-vdW-DF2, with spin, 3 runs (79 to 134 atoms): 708 to 1,632 s each on 32 vCPUs (AMD EPYC).", "single points in VASP, in rev-vdW-DF2, optB88-vdW, BEEF-vdW (48 atoms): 981 s on 16 vCPUs (AMD EPYC).", "search over packings with the learned potential PET-MAD-S and D3, 10 runs (61 to 79 atoms): 234 to 635 s each on 16 vCPUs (AMD EPYC, Intel Xeon)."]}